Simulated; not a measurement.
{"formula": "Cu3Cr8SnS16", "space_group": "R3m", "property": "orbital make-up of the electronic states", "method": {"name": "r²SCAN, with Löwdin's projections of the states", "program": "our DFT code", "known_error": "In our tests on 61 crystals, our DFT code and VASP agreed within 0.05 eV on a centre and 1 point on a share nine times in ten, but another choice of orbitals often changes a share by 10 to 60% of itself, and typically moves a centre by 0.1 eV, or by 0.3 for an early metal's d and 0.7 for a metal's p."}, "notes": ["Our DFT code projects the states on free atoms' orbitals, made orthogonal by Löwdin's method, and our own script averages over energy, so counts and shares are approximate.", "A shell's centre is the mean energy of the middle 80% of its filled states, over all its element's atoms, and its marks are the means around their 10% and 90% points. Its count includes its share of the bonds, so a formally empty shell has one too.", "Energies are from the Fermi level, and states are counted down to −12 eV, or −17 for Cr 3d, Sn 5s, Sn 5p and S 3p. A shell may have gaps between its marks, so its centre is a mean and needn't be a level. Weight in a distant band can pull a mark far out, and the centre too.", "Densities of states are of both spins, and are converged to about 5%, except beside narrow peaks and in dips. Those at the Fermi level are averaged over about 0.1 eV, so beside a steep edge they take in its tail.", "The rest of the states lies in shells that aren't named, such as most elements' outer s, or in no orbital, as between the atoms. Most metals' empty p shells aren't projected on, so their neighbours' counts and shares take in part of that weight.", "These states are calculated without spin–orbit coupling, which would split Sn 5p.", "The remaining notes are on the crystal's structure and ground state.", "Without a U, r²SCAN can turn an insulating sulfide or selenide with moments into a metal, as r²SCAN did GaV₄S₈ in our tests, though most such metals had no gap in HSE06 either.", "r²SCAN can give a metal moments that are too large, or that the real one lacks, and can choose the wrong order."], "caution": "The crystal's structure or ground state is in some doubt; see the notes after the results.", "structure": {"cell": {"a": 7.069, "c": 34.46}, "sites": [["Cu", "3a", 0, 0, 0], ["Cu", "3a", 0, 0, 0.1247], ["Cu", "3a", 0, 0, 0.5008], ["Cr", "3a", 0, 0, 0.3168], ["Cr", "3a", 0, 0, 0.8108], ["Cr", "9b", 0.1618, 0.8382, 0.8926], ["Cr", "9b", 0.1627, 0.8373, 0.3982], ["Sn", "3a", 0, 0, 0.6256], ["S", "3a", 0, 0, 0.1909], ["S", "3a", 0, 0, 0.4349], ["S", "3a", 0, 0, 0.6955], ["S", "3a", 0, 0, 0.9323], ["S", "9b", 0.1481, 0.8519, 0.2682], ["S", "9b", 0.1572, 0.8428, 0.7697], ["S", "9b", 0.1772, 0.8228, 0.0233], ["S", "9b", 0.1774, 0.8226, 0.5208]], "relaxed_in": "r²SCAN", "starting_structure": "a guess, made by putting other elements into another crystal's structure, and relaxing or resizing it with learned potentials"}, "values": {"filled_shells": {"Cu 3d": {"electrons_per_atom": 9.6, "centre_eV": -1.98, "lower_mark_eV": -3.8, "upper_mark_eV": -0.8}, "Cr 3d": {"electrons_per_atom": 4.7, "centre_eV": -2.46, "lower_mark_eV": -5.7, "upper_mark_eV": -0.9}, "Sn 5s": {"electrons_per_atom": 1.2, "centre_eV": -9.47, "lower_mark_eV": -14.9, "upper_mark_eV": -4.3}, "Sn 5p": {"electrons_per_atom": 1.9, "centre_eV": null, "lower_mark_eV": null, "upper_mark_eV": -2.5}, "S 3p": {"electrons_per_atom": 4.7, "centre_eV": -3.58, "lower_mark_eV": -5.6, "upper_mark_eV": -1.2}}, "states_at_the_fermi_level_per_eV_per_atom": 0.25, "mean_states_per_eV_per_atom_in_ranges_from_the_fermi_level": {"−1.5 to 0 eV": 0.77, "−0.3 to 0 eV": 0.27, "0 to 0.3 eV": 0.13, "0 to 1.5 eV": 0.13}, "shares_at_the_fermi_level_percent": {"S 3p": 54, "Cr 3d": 21, "Cu 3d": 20, "the rest": 4}, "states_at_the_fermi_level_per_eV_per_atom_of_its_element": {"Cu 3d": 0.47, "Cr 3d": 0.19, "Sn 5s": 0.034, "Sn 5p": 0.011, "S 3p": 0.24}}, "ground_state": {"method": "r²SCAN", "program": "our DFT code", "energy_above_hull_meV_per_atom": 0, "magnetic_order": "ferromagnetic", "kind_of_order_is_decided_in_this_method": false}, "notes_on_the_results": {"notes": ["Part of Sn 5p lies far down, among the s bands, which pull its lower mark down to −14.1 eV, and can pull its centre too, which comes out at −7.05 eV, so neither is given as a value.", "Within 1.5 eV of the Fermi level the density of states, per eV and atom and averaged over about 0.1 eV, is highest (1.48) at −1.45 eV. Within 1.5 eV of the Fermi level it is lowest (0.021) at +0.40 eV.", "The remaining notes are on the crystal's structure and ground state.", "The magnetic order is undecided, since the lowest states are too close to rank with confidence."]}, "run_times": {"this_property": ["Our DFT code, r²SCAN single point with density of states (28 atoms, 6×6×6 k-mesh, 11×11×11 k-mesh for the density of states, spin-polarised): 8.7 min on 16 vCPUs (AMD EPYC)."]}}